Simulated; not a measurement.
{"series": "Selective deposition: Hf(NMe₂)₄ [tetrakis(dimethylamido)hafnium] on a layer of HexSH [hexanethiol] on each surface", "what_changes": "the surface", "about": "These values are gathered from the members' own records, and the series may have further members that aren't given here. A pair of members is compared in the methods that have both. The methods disagree on it if two put it in opposite orders, each by more than any stated margin, and it's otherwise too close to tell if one is within that margin. Signs are counted likewise. A percentage is null where the mean size is within the margin. Agreement between methods doesn't show that they're right.", "quantities": [{"quantity": "the whole precursor's adsorption energy on the full layer, in eV", "methods_and_checks": ["Plane-wave PAW DFT on slabs in the DFT code. Learned potentials proposed the structures, r²SCAN+rVV10 converged them, and any other method is a single point on those. Energies have no zero-point terms. Each member has the fastest of its searched reactions, by transition-state theory at 250 °C and 10 Pa, so the sort can change along the series. A product can fall back until its by-product leaves, or until a further step uses it up, which is assumed to take a second. An H atom that splits off an arriving molecule on a metal is assumed not to return. The layer is one packing in a small periodic cell, on an ideal slab, and a missing molecule repeats in every cell. A real layer has a range of gaps, and boundaries and dirt, and can spread aside to make room. A co-reactant can also change it, as by hydrolysing a silane's remaining ligands. So these numbers don't say whether a real film grows. No barrier in a layer has been checked against a measurement. Forty cases on layers were searched again, from another seed and with twice the effort. In r²SCAN+rVV10, 76 bound states moved by 0.06 eV on average (5% of the binding), and three were lower by 0.2 to 0.9 eV. 126 reactions' tops moved by 0.15 eV (13% of their mean distance from the gas's level): 12 were lower by 0.2 to 1.3 eV, and 14 higher by 0.2 to 1.0. So the fastest rate at 250 °C moved over a hundredfold on 17 of 75 faces. Both searches share their potentials and their rules for sites, and can miss the same path. These are calculated steps on ideal slabs, and no forecast of whether or where a film grows, even where the methods agree. A rule that we built on such steps called 22 of 50 published cases of selective deposition rightly (44%), where always saying “no selectivity” gets 25."], "members": [{"member": "amorphous HfO₂ with 6.7 OH per nm²", "r²SCAN+rVV10": -0.74, "rev-vdW-DF2": -0.63, "optB88-vdW": -1.02, "HSE06-D3(BJ)": -0.73, "ωB97M-V": -0.87}]}, {"quantity": "the energy of the fastest reaction's top on the full layer, from the reactants, in eV"}, {"quantity": "the whole precursor's adsorption energy on the layer with one molecule missing, in eV", "methods_and_checks": ["Plane-wave PAW DFT on slabs in the DFT code. Learned potentials proposed the structures, r²SCAN+rVV10 converged them, and any other method is a single point on those. Energies have no zero-point terms. Each member has the fastest of its searched reactions, by transition-state theory at 250 °C and 10 Pa, so the sort can change along the series. A product can fall back until its by-product leaves, or until a further step uses it up, which is assumed to take a second. An H atom that splits off an arriving molecule on a metal is assumed not to return. The layer is one packing in a small periodic cell, on an ideal slab, and a missing molecule repeats in every cell. A real layer has a range of gaps, and boundaries and dirt, and can spread aside to make room. A co-reactant can also change it, as by hydrolysing a silane's remaining ligands. So these numbers don't say whether a real film grows. No barrier in a layer has been checked against a measurement. Forty cases on layers were searched again, from another seed and with twice the effort. In r²SCAN+rVV10, 76 bound states moved by 0.06 eV on average (5% of the binding), and three were lower by 0.2 to 0.9 eV. 126 reactions' tops moved by 0.15 eV (13% of their mean distance from the gas's level): 12 were lower by 0.2 to 1.3 eV, and 14 higher by 0.2 to 1.0. So the fastest rate at 250 °C moved over a hundredfold on 17 of 75 faces. Both searches share their potentials and their rules for sites, and can miss the same path. These are calculated steps on ideal slabs, and no forecast of whether or where a film grows, even where the methods agree. A rule that we built on such steps called 22 of 50 published cases of selective deposition rightly (44%), where always saying “no selectivity” gets 25."], "members": [{"member": "amorphous HfO₂ with 6.7 OH per nm²", "r²SCAN+rVV10": -0.78, "rev-vdW-DF2": -0.69, "optB88-vdW": -1.1, "HSE06-D3(BJ)": -0.8, "ωB97M-V": -0.91}]}, {"quantity": "the energy of the fastest reaction's top on the layer with one molecule missing, from the reactants, in eV"}]}